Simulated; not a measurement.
{"formula": "Sr3La2Ge4", "space_group": "P2_1/c", "property": "Bader charges", "method": {"name": "r²SCAN, with Bader's analysis of the density", "program": "our DFT code", "known_error": "In our tests on over 100 crystals, our DFT code's and VASP's mean charges of an element differed by 0.01 e in the median, and by about 0.3 e at most, in perchlorates, where our DFT code's match a calculation with all the electrons."}, "notes": ["Sites are numbered by element in the order of the structure's list, and are given only where an element's atoms differ by 0.05 e or more.", "A Bader charge is not an oxidation state: in a salt it's usually smaller, and in an alloy it also counts how the atoms share the space.", "Our own script averages the atoms' charges, and gives any maximum of the density on a bond between two like atoms of a non-metal or metalloid to those atoms."], "caution": "The crystal's structure or ground state is in some doubt; see the notes after the results.", "structure": {"cell": {"a": 8.303, "b": 8.332, "c": 8.096, "beta": 105.38}, "sites": [["Sr", "2a", 0, 0, 0], ["Sr", "4e", 0.3004, 0.1847, 0.4138], ["La", "4e", 0.2607, 0.6794, 0.2483], ["Ge", "4e", 0.0103, 0.6065, 0.8883], ["Ge", "4e", 0.4228, 0.5355, 0.6175]], "relaxed_in": "r²SCAN", "starting_structure": "a guess, made by putting other elements into another crystal's structure, and relaxing or resizing it with learned potentials"}, "values": {"mean_charges_e": {"Sr": 1.32, "La": 1.38, "Ge": -1.68}, "charges_of_unlike_sites_e": {"Sr1": 1.29, "Sr2": 1.34}, "mean_basin_volumes_Å3": {"Sr": 21.8, "La": 25.8, "Ge": 38.3}}, "ground_state": {"method": "r²SCAN", "program": "our DFT code", "energy_above_hull_meV_per_atom": 0, "magnetic_order": "none"}, "notes_on_the_results": {"notes": ["The remaining notes are on the crystal's structure and ground state.", "In r²SCAN, a gap as narrow as this crystal's is often half the real one, or less."]}, "run_times": {"this_property": ["Our DFT code, r²SCAN single point with Bader charges (18 atoms, 72 k-points): 19 s on 16 vCPUs (AMD EPYC)."]}}